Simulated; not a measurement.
{"property": "binding of a point defect to a dislocation", "host": "Ta", "host_structure": "bcc", "dislocation": "1/2⟨111⟩ edge dislocation", "burgers_vector": "1/2⟨111⟩, 2.84 Å long", "line": "⟨112⟩", "glide_plane": "{110}", "defect": "interstitial Cl", "series": ["Interstitials at the 1/2⟨111⟩ edge dislocation in Ta, by defect", "Interstitial Cl at the dislocations of Ta, by dislocation", "Interstitial Cl at the 1/2⟨111⟩ edge dislocation in bcc elements, by host"], "definition": "The defect's energy in the perfect crystal less that at its best place found at the core, each over the same cell without it, so that a positive value means attraction. The defect is defined by the atoms added and removed, and may take any shape.", "cell": "A periodic cell of 414 atoms, 8.0 Å long along the line, has two straight dislocations of opposite sign. Each lies 20 Å from the nearest other, and the cell was strained to cancel its mean normal stresses across the line, which leaves shear stresses of up to 0.3 GPa. One dislocation takes the defect.", "method": "Plane-wave PAW DFT in our DFT code, at 0 K, with no vibrations or spin–orbit coupling. Every run has a cutoff of 330 eV (the middle of its fade, and below the program's default for many elements), with our DFT code's larger frozen core for Ta, and Gaussian smearing of 0.25 eV. PBEsol relaxed the structures, at its own lattice. The values in r²SCAN and RPBE are single points on those, scaled to each one's own volume. Each supercell's energy follows our DFT code's search for lower electronic states, magnetic ones included. The reference is a perfect supercell of 216 atoms with the same length along the line. Forces are under 0.02 eV/Å, with the atoms over 11 Å across the line from the defect held, on a 1×1×2 k-mesh that is shifted by a quarter step. Half-shifted meshes of 2×2×8 and 3×3×8 in the two cells, run from the same moments with no new search, change PBEsol's binding by -0.12 eV, which is added to each method's value. They also decide between places within 0.08 eV.", "search": "At the core the learned potential PET-MAD made 88 relaxations, from unlike hollows and other places and from random leaps. DFT relaxed 4 structures: the lowest of those. The perfect crystal was searched likewise, with 1 in DFT.", "known_errors": "This kind of calculation narrowly missed its check against measurements. r²SCAN gave 9 of 13 bindings within a factor of 1.5 (median error 18%), while H in Al, N in Fe, O in Ta and Ag in Al were 36 to 70% too weak. Differences between like cases had 13 of 16 signs right, but a median error of 53%, where 50% was allowed. That covers only the hosts Al, Fe, Ni, Cu, Ag, Ta and W. In a test with embedded-atom potentials, this cell bound a vacancy 8% more strongly in W and 2% more strongly in Fe than a cell over twice as wide. In 5 DFT repeats, a line at least half as long again changed the binding by 0.015 eV (3%) on average. In 11 random cases, a search twice as wide and from another seed changed none by over 0.03 eV (3%). On nine bindings in Al, Cu, Mo and W, eight of them in smaller cells, r²SCAN in VASP differed by 0.012 eV (2%) on average, and by at most 0.035 eV (9%). On 27 in Al, Nb and Ta it differed by 0.029 eV (4%) on average, and most for Fe, whose moments differed too: by 0.12 eV (14%) in Ta, and by 0.23 eV in Nb, where our DFT code found no binding. In 58 tests of r²SCAN, PBEsol and RPBE on small cells, these settings gave forces within 0.5% of those at 600 eV with the default cores.", "binding_energy_eV": {"PBEsol": 1.55, "r²SCAN": 1.39, "RPBE": 1.46}, "agreement": "All find attraction. They span 0.16 eV, or 11% of their mean size.", "by_place": {"about": "PBEsol's binding at each unlike place that it relaxed, on the relaxations' mesh, plus the finer meshes' change of the best place's binding. So the other rows can be 0.1 eV off.", "columns": ["x from the core's middle (Å)", "y", "the clean site's volume (% over the crystal's)", "nearest atoms", "binding (eV)"], "rows": [[0.2, 1.4, 4.9, "6 Ta at 2.37–2.64 Å", 1.55], [1.8, 1.5, 3.9, "6 Ta at 2.37–2.84 Å", 1.43], [0.8, 2.3, 7.2, "5 Ta at 2.33–2.52 Å", 1.4]]}, "structures_in_PBEsol": {"about": "Of the main states. Atoms are given in Å from the guest, with z along the line, and at the core y normal to {110}. The crystal's nearest neighbours are 2.84 Å apart. An interstitial's clean site is the six nearest atoms of the clean cell. A Löwdin charge depends on its basis, and suits only a comparison of the two places.", "clean_core": {"atoms_unlike_the_crystal's_by_common_neighbour_analysis_in_8.04_ang_of_line": {"other": 13}}, "at_the_core": {"ang_from_the_core's_middle": 1.4, "side": "away from the extra half-plane (stretched)", "clean_site's_Voronoi_volume_percent_over_the_crystal's": 4.9, "nearest_atoms": "6 Ta at 2.37–2.64 Å", "host_atoms_that_moved_over_0.3_bonds": 0, "Lowdin_charge_e": 0.34, "moment_added_to_the_cell_muB": 0.0, "atoms": ["Cl 0.00 0.00 0.00", "Ta 2.04 0.35 -1.15", "Ta -1.12 0.32 2.06", "Ta -2.19 0.36 -0.99", "Ta -1.12 -2.21 0.33", "Ta 0.30 2.52 0.35", "Ta 1.54 -2.10 0.45", "Ta 0.69 -2.17 -2.27", "Ta 2.72 0.41 1.74", "Ta -0.69 2.56 -2.34", "Ta 0.55 0.32 -3.65", "Ta -1.91 -2.09 -2.42", "Ta -0.23 -2.15 3.09", "Ta -2.78 2.65 0.38", "Ta 1.32 2.57 2.99", "Ta -3.68 -1.97 0.28"]}, "in_the_perfect_crystal": {"nearest_atoms": "6 Ta at 2.21–2.40 Å", "host_atoms_that_moved_over_0.3_bonds": 0, "Lowdin_charge_e": 0.55, "moment_added_to_the_cell_muB": 0.0, "atoms": ["Cl 0.00 0.00 0.00", "Ta -1.28 -1.56 -0.91", "Ta 1.28 1.56 0.91", "Ta 0.00 -1.21 2.06", "Ta 0.00 1.21 -2.06", "Ta -1.95 1.21 0.68", "Ta 1.95 -1.21 -0.68", "Ta -0.94 1.19 3.34", "Ta 0.94 -1.19 -3.35", "Ta -2.88 -1.19 1.97", "Ta 2.88 1.19 -1.97", "Ta 2.87 -1.15 2.04", "Ta -2.87 1.15 -2.04", "Ta 0.94 -3.52 0.65", "Ta -0.94 3.53 -0.65", "Ta 3.93 1.18 0.70", "Ta -3.93 -1.18 -0.70", "Ta 0.01 -3.61 -2.08", "Ta 1.95 1.19 3.48", "Ta -1.95 -1.19 -3.48", "Ta -0.01 3.61 2.08", "Ta -1.95 -3.61 0.68", "Ta 1.95 3.61 -0.68"]}}, "run_times": ["PBEsol relaxation of the host alone in the dipole's cell, with a search for lower electronic states, in our DFT code (414 atoms): 88 s on one H200.", "a search of a defect's sites and shapes, with the learned potential PET-MAD, 2 runs (216 to 414 atoms): 204 to 383 s each on 16 vCPUs (AMD EPYC).", "PBEsol relaxation of the defect in the dipole's cell, with a search for lower electronic states, in our DFT code, 4 runs (415 atoms): 77 to 81 s each on one H100.", "PBEsol single point of the host alone in the dipole's cell, on a finer mesh, in our DFT code (414 atoms): 34 s on one H100.", "PBEsol single point of the defect in the dipole's cell, on a finer mesh, in our DFT code (415 atoms): 34 s on one H100.", "r²SCAN single point of the defect in the dipole's cell, with a search for lower electronic states, in our DFT code (415 atoms): 114 s on one H100.", "r²SCAN single point of the host alone in the dipole's cell, with a search for lower electronic states, in our DFT code (414 atoms): 118 s on one H100.", "RPBE single point of the defect in the dipole's cell, with a search for lower electronic states, in our DFT code (415 atoms): 64 s on one H100.", "RPBE single point of the host alone in the dipole's cell, with a search for lower electronic states, in our DFT code (414 atoms): 64 s on one H200.", "PBEsol relaxation of the host alone in the perfect supercell, with a search for lower electronic states, in our DFT code (216 atoms): 687 s on 16 vCPUs (AMD EPYC).", "PBEsol relaxation of the defect in the perfect supercell, with a search for lower electronic states, in our DFT code (217 atoms): 27 s on one H100.", "PBEsol single point of the host alone in the perfect supercell, on a finer mesh, in our DFT code (216 atoms): 20 s on one H200.", "PBEsol single point of the defect in the perfect supercell, on a finer mesh, in our DFT code (217 atoms): 22 s on one H100.", "r²SCAN single point of the defect in the perfect supercell, with a search for lower electronic states, in our DFT code (217 atoms): 39 s on one H100.", "r²SCAN single point of the host alone in the perfect supercell, with a search for lower electronic states, in our DFT code (216 atoms): 1,145 s on 16 vCPUs (AMD EPYC).", "RPBE single point of the defect in the perfect supercell, with a search for lower electronic states, in our DFT code (217 atoms): 25 s on one H100.", "RPBE single point of the host alone in the perfect supercell, with a search for lower electronic states, in our DFT code (216 atoms): 814 s on 16 vCPUs (AMD EPYC)."]}